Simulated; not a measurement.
{"reaction": "YCl3 + SiH2Cl2 → YHCl2 + SiHCl3", "what": "Exchange of ligands in the gas: Cl on Y changes places with H on the Si of SiH2Cl2.", "about": "One reaction of two uncharged molecules in the gas. The first is a precursor for atomic layer or chemical vapour deposition, a fragment of one or the product of its earlier exchanges, and the other a co-reactant, etchant, by-product or radical that it may meet. Such reactions run where doses overlap, and are only analogues of those on a surface. The reaction was listed by rule, so the same pair may react faster in another way, and its molecules may never have been made. Each is taken as a monomer, though some, such as BH3 and many of Al's, dimerise. Formulas show which atoms are joined, and no multiple bonds.", "method": {"program": "PySCF 2.15.1, in Gaussian basis sets with density fitting. Elements beyond Kr have scalar-relativistic core potentials, and lighter ones no relativity.", "search": "The learned potential OrbMol-v2 searched each molecule's shapes, conformers and spins. It sought the path from random guesses with the bonds half made, and by drawing the free molecules together, and followed each saddle down on both sides. Isomers of one complex are taken to interconvert freely.", "structures": "The lowest few forms of each molecule and the lowest path's saddles were relaxed in ωB97X-D3(BJ), in def2-TZVP with def2-SVP on C and H. So were that path's intermediates, and the reactants' complex and the deepest one where the potential binds them by over 34 kJ/mol, in one whole spin. That functional also gave the harmonic vibrations (by finite differences), the dipoles, the Mayer bond orders and the Hirshfeld charges, whose free atoms are spherical, spin-restricted Hartree–Fock ones.", "energies": "Single points on those structures in def2-TZVPD, with no counterpoise correction. ωB97M-V is the main method, and each molecule has the spin that is lowest in it. Open shells are unrestricted, and so is a singlet saddle, pair's complex or molecule with a partly filled d shell, where ωB97X-D3(BJ) finds that lower. Those states were tested for stability only in that functional, from which the others start. The d⁰ molecules of Cr, Ru and Os were tested too, unless a doubt says otherwise, but are taken as open shells only where all four functionals prefer that by 8 kJ/mol or more, since exact exchange favours it. Other singlet molecules are restricted and untested. r²SCAN has no exact exchange, and usually puts barriers too low. Spin–orbit coupling is left out, but for the levels of free O, OH and halogen atoms, which are from separate first-order PBE0 runs in our DFT code.", "CCSD(T)": "On restricted Hartree–Fock orbitals with a frozen core, in def2-TZVPP, plus MP2's change on going to def2-QZVPP. It isn't extrapolated to a complete basis. Transition metals' outer s and p shells, and the d shells of Ga to Br and In to I, are correlated in these valence bases with no counterpoise correction, which overbinds their saddles and complexes (by up to 26 kJ/mol, or 39%, in a few tests in MP2).", "thermal_terms": "Ideal gases at 1 bar, of rigid rotors with unscaled harmonic vibrations, each in one conformer. The entropy of modes under about 100 cm⁻¹ is damped by Grimme's formula. All the methods share these terms.", "rates": "Transition-state theory from the free reactants over each saddle, with Eckart's tunnelling. That is in series with their meeting, as hard spheres 5 Å across, and with the products' parting, by detailed balance with such a meeting (or for a single product, with its falling apart at kT/h). They're forward rates, in the limit of high pressure, with any complex in a steady state. An error of 10 kJ/mol changes one eightfold at 300 °C. The shared entropies' error can be tenfold too, and isn't in the spread."}, "known_errors": ["Against measurements on small molecules, ωB97M-V missed three of our five marks. Its reaction enthalpies are off by 7 kJ/mol on average (8%) in 27 cases with no transition metal, which passed, and by 20 (24%) in 14 with one, which missed. Its 16 rates of abstraction are off threefold on average, which passed. Its 12 other rates are off twentyfold, and their changes between like cases by 106%, which missed. The worst are its only two of transition metals: Ti(NMe2)4 with NH3 is ten million times too slow, for no known reason, and Fe(CO)4 with H2, which changes spin, 20,000 times too fast. Its 20 activation energies are off by 7 kJ/mol (42%), which missed. In that order CCSD(T), which lacks that Ti case, is off by 6%, 16%, elevenfold, eightfold and 21%. Four more cases have no calculated rate. Nearly all the rates are of silanes and germanes, and none is of Mo, W, Ru, Rh or Ir, nor of an exchange between centres, a silylation, an addition to an oxo or a transfer of O.", "In 47 random cases with a rate, most of them small, a separate search from other random starts gave one over ten times higher in 1 (2%), by 300,000 times, and over ten times lower in 2.", "DFT refines only the potential's lowest saddle for a stage, unless that fails. "], "molecules": {"YCl3": {"spin": "singlet", "reacting_bonds": ["Y–Cl 2.43 Å, order 1.02"], "charges_e": ["Y +0.87"], "dipole_D": 0.06, "symmetry_number": 6}, "SiH2Cl2": {"spin": "singlet", "reacting_bonds": ["Si–H 1.47 Å, order 0.94"], "charges_e": ["Si +0.35"], "dipole_D": 1.23, "symmetry_number": 2}, "YHCl2": {"spin": "singlet", "reacting_bonds": ["Y–H 1.97 Å, order 0.95"], "charges_e": ["Y +0.86"], "dipole_D": 0.45, "symmetry_number": 2}, "SiHCl3": {"spin": "singlet", "reacting_bonds": ["Si–Cl 2.03 Å, order 1.22"], "charges_e": ["Si +0.35"], "dipole_D": 0.83, "symmetry_number": 3}}, "reaction_enthalpy_at_298_K_kJ_mol": {"ωB97M-V": 133.3, "PW6B95-D3(BJ)": 139.7, "PBE0-D3(BJ)": 138.0, "r²SCAN-D4": 140.9, "CCSD(T)": 142.0, "range": "8.7 kJ/mol, 6% of their mean size", "signs": "agree"}, "of_which_zero_point_kJ_mol": -7.6, "reaction_entropy_at_298_K_J_mol_K": 8.2, "ωB97M-V_reaction_free_energy_at_1_bar_kJ_mol": {"100 °C": 129.8, "200 °C": 128.3, "300 °C": 126.6, "400 °C": 124.7}, "paths": [{"whole_spin": "singlet", "tries": 64, "path": "The lowest found. A lower one may exist.", "stages": [{"saddle_between": "the reactants' complex and an intermediate with both the old and the new bonds, by descents in DFT", "imaginary_mode_cm-1": "111i", "enthalpy_over_the_free_reactants_at_298_K_kJ_mol": {"ωB97M-V": 36.8, "PW6B95-D3(BJ)": 28.8, "PBE0-D3(BJ)": 29.6, "r²SCAN-D4": 33.0, "CCSD(T)": 36.8, "range": "8.0 kJ/mol, 24% of their mean size", "signs": "agree"}, "of_which_zero_point_kJ_mol": 4.1, "entropy_at_298_K_J_mol_K": -173.5, "parting": ["Y–Cl 2.62 Å, order 0.53", "Si–H 1.54 Å, order 0.74"], "forming": ["Y–H 2.23 Å, order 0.18", "Si–Cl 2.32 Å, order 0.70"], "other_bonds_between_the_two": ["Y–Cl 2.71 Å, order 0.41", "Y–Si 3.01 Å, order 0.15"], "charge_on_the_first_reactants_atoms_e": -0.03, "structure_Å": "Y 0.00 0.00 0.00; Cl -0.48 -0.55 -2.52; Cl 1.87 1.55 0.12; Cl -1.81 0.47 1.56; Cl 1.40 -2.31 -0.14; Si -0.27 -2.61 -1.48; H -1.04 -3.86 -1.29; H -1.13 -1.86 -0.46; Cl 0.82 -3.26 -3.12"}, {"no_barrier": "On the potential the free products can fall together into an intermediate with both the old and the new bonds with no barrier. ωB97X-D3(BJ) single points at 22 places on that approach, from +0 to -150 kJ/mol over those molecules in their lowest spins, show none over 4 kJ/mol, though one between two of them wouldn't show, and that functional and basis tend to bind more than ωB97M-V does."}], "lowest_complexes_found": [{"what": "the reactants' complex", "enthalpy_over_the_free_reactants_at_298_K_kJ_mol": {"ωB97M-V": -63.2, "PW6B95-D3(BJ)": -64.8, "PBE0-D3(BJ)": -60.8, "r²SCAN-D4": -60.1, "range": "4.7 kJ/mol, 8% of their mean size", "signs": "agree"}, "entropy_at_298_K_J_mol_K": -159.2, "parting": ["Y–Cl 2.46 Å, order 0.95", "Si–H 1.47 Å, order 0.96"], "forming": ["Y–H 4.06 Å, order 0.00", "Si–Cl 3.59 Å, order 0.03"], "other_bonds_between_the_two": ["Y–Cl 2.90 Å, order 0.24", "Y–Cl 2.90 Å, order 0.24"], "charge_on_the_first_reactants_atoms_e": -0.38}, {"what": "an intermediate with both the old and the new bonds", "enthalpy_over_the_free_reactants_at_298_K_kJ_mol": {"ωB97M-V": 38.6, "PW6B95-D3(BJ)": 30.7, "PBE0-D3(BJ)": 31.3, "r²SCAN-D4": 35.2, "range": "7.9 kJ/mol, 23% of their mean size", "signs": "agree"}, "entropy_at_298_K_J_mol_K": -166.6, "parting": ["Y–Cl 2.69 Å, order 0.45", "Si–H 1.55 Å, order 0.71"], "forming": ["Y–H 2.19 Å, order 0.21", "Si–Cl 2.21 Å, order 0.83"], "other_bonds_between_the_two": ["Y–Cl 2.68 Å, order 0.45", "Y–Si 2.99 Å, order 0.16"], "charge_on_the_first_reactants_atoms_e": 0.02}]}], "rates": {"°C": [100, 200, 300, 400], "log10_rate_constant_cm3_per_molecule_and_s": {"ωB97M-V": [-27.8, -23.7, -21.0, -19.2], "PW6B95-D3(BJ)": [-28.7, -24.4, -21.6, -19.6], "PBE0-D3(BJ)": [-28.4, -24.2, -21.5, -19.5], "r²SCAN-D4": [-28.8, -24.5, -21.7, -19.7], "CCSD(T)": [-29.0, -24.7, -21.8, -19.8], "range": [1.2, 1.0, 0.8, 0.6]}, "ωB97M-V_log10_chance_per_collision": [-18.2, -14.2, -11.6, -9.7], "ωB97M-V_limited_at_300_°C_by": "the products' parting, so this is only a ceiling, and the need to line up can make the real rate far lower", "ωB97M-V_tunnelling_factor_at_the_highest_saddle": [1.0, 1.0, 1.0, 1.0]}, "run_times": ["search over shapes, conformers and spins, with the learned potential OrbMol-v2, 4 runs (4 to 5 atoms): 12 to 15 s each on 4 vCPUs (AMD EPYC, Intel Xeon).", "ωB97X-D3(BJ) relaxations and vibrations, and single points in four functionals, in PySCF, 2 runs (4 to 5 atoms): 78 to 83 s each on 8 vCPUs (AMD EPYC, Intel Xeon).", "ωB97X-D3(BJ) relaxations and vibrations, and single points in four functionals, in PySCF, 2 runs (4 to 5 atoms): 66 s each on 4 vCPUs (AMD EPYC).", "search for a reaction's path, with the learned potential OrbMol-v2 (9 atoms): 173 s on 16 vCPUs (AMD EPYC).", "ωB97X-D3(BJ) saddle search and vibrations, and single points in four functionals, in PySCF (9 atoms): 1,971 s on 8 vCPUs (Intel Xeon).", "ωB97X-D3(BJ) single points along a path, in PySCF (9 atoms): 316 s on 8 vCPUs (AMD EPYC).", "ωB97X-D3(BJ) relaxation of a complex, its vibrations, and single points in four functionals, in PySCF, 2 runs (9 atoms): 743 to 810 s each on 8 vCPUs (AMD EPYC).", "CCSD(T) in a triple-zeta basis, and MP2 in that and a quadruple-zeta one, in PySCF (9 atoms): 1,849 s on 16 vCPUs (AMD EPYC).", "CCSD(T) in a triple-zeta basis, and MP2 in that and a quadruple-zeta one, in PySCF (4 atoms): 117 s on 8 vCPUs (AMD EPYC).", "CCSD(T) in a triple-zeta basis, and MP2 in that and a quadruple-zeta one, in PySCF, 3 runs (4 to 5 atoms): 62 to 143 s each on 4 vCPUs (AMD EPYC)."]}